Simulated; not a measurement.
{"material": "R3m MoS₂(0001) on P2₁/c Ag₂SiS₃(10-1)", "family": "junctions of semiconductors and insulators", "design": {"substrate": "Ag2SiS3", "film": "MoS2 R3m", "fit": 1}, "method": "One abrupt interface between two stoichiometric slabs in vacuum, at 0 K, with the film strained to the substrate. Indices are on the axes of each space group's standard setting. Each crystal was relaxed beforehand in r²SCAN+rVV10 in VASP. The learned potential PET-MAD ranked its faces and endings, and with D3 chose the arrangement, and but for magnetic metals and some other magnets set the film's thinning and inner displacements and each slab's far face, which DFT holds as they are. r²SCAN+rVV10 in our DFT code (PAW, 480 eV, dipole correction) relaxed up to 6 Å on each side of the interface, and the same atoms of each slab alone, for up to three pairs of endings. The values are those of the pair with the highest work of separation less the cost of its two cuts, which is the potential's less what the bare slabs gain in DFT. Band edges are those of the unstrained bulk crystals in HSE06, plus any spin–orbit shift from r²SCAN in VASP, lined up by the atoms' potentials in each slab's middle, and followed to the interface along any field there.", "check_against_measurements": {"summary": "The valence offsets were compared with published measurements on 103 pairs, whatever face was measured, and the conduction offsets on 40, many of them derived from measured gaps. They were 0.91 and 0.93 eV off (root mean square). Half of the valence offsets were within 0.38 eV, but 19 missed by over 1 eV, and the worst by 3.9 eV. Sorted afterwards, those with a face that is said to be made neutral by a partly filled plane, or with a warning of a field, did no better than predicting no change, and those with a gap of over 6 eV were about 1.2 eV off. The work and the dipole are unchecked. About a fifth of the library was added after this comparison: most of its magnets, ordered alloys and semimetals, every crystal of over 24 atoms, and those with Pr, Nd or a noble gas.", "properties": {"valence offset": {"bar": "missed, with a mean error in a change of 0.92 eV, against a bar of 0.35 and 1.76 for predicting no change", "least_change_taken_as_resolved": "0.95 eV"}, "conduction offset": {"bar": "missed, with a mean error in a change of 0.70 eV, against a bar of 0.35 and 1.42 for predicting no change", "least_change_taken_as_resolved": "0.95 eV"}}}, "known_limit": "Our DFT code often warns that a k-mesh, which is shifted off Γ, lacks the crystal's symmetry. For 107 bulk crystals with that warning, the HSE06 gaps were within 0.1 eV of VASP's. Its effect on the slabs is untested.", "warnings": ["Nothing tests how far the two crystals would react in time, or whether this interface could be grown. Other faces, endings or oxygen contents can give very different values."], "caution": "Some of these results are doubtful; see the notes after them.", "substrate": {"formula": "Ag2SiS3", "space_group": "P2_1/c", "lattice_lengths_A": [6.587, 6.612, 13.043], "face": "(10-1)", "cells_in_the_ending": 1, "outer_planes_before_relaxing": "Ag, S₂ at 0.7 Å, SiS at 1.4 Å, Ag₂ at 2.5 Å (the cut goes through a plane of S₃, and leaves it partly filled, with S₂)", "on_the_relaxed_bare_face": "each element's outermost atom lies at a depth of 0.0 Å for S, 0.1 Å for Ag and 0.8 Å for Si", "hse06_gap_eV": 2.51, "r2scan_rvv10_gap_without_spin_orbit_coupling_eV": 1.82, "spin_orbit_coupling_included": true, "bare_ionisation_energy_eV": 6.55, "bare_electron_affinity_eV": 4.04}, "film": {"formula": "MoS2", "space_group": "R3m", "lattice_lengths_A": [3.178, 3.178, 18.608], "face": "(0001)", "cells_in_the_ending": 1, "outer_planes_before_relaxing": "S, Mo at 1.6 Å", "on_the_relaxed_bare_face": "each element's outermost atom lies at a depth of 0.0 Å for S and 1.5 Å for Mo", "note": "The lattice lengths are the unstrained crystal's, and the bare levels the strained film's.", "hse06_gap_eV": 1.41, "r2scan_rvv10_gap_without_spin_orbit_coupling_eV": 1.02, "spin_orbit_coupling_included": true, "bare_ionisation_energy_eV": 5.94, "bare_electron_affinity_eV": 4.53}, "fit": "8 cells of MoS₂(0001) on 1 of Ag₂SiS₃(10-1), with [1-210] along [010], in 76.3 Å² and 168 atoms; the film is strained by +4.8% and +4.0% in the plane and −2.0% along its normal", "values": {"valence_offset_eV": 0.32, "conduction_offset_eV": -0.78, "work_of_separation_J_per_m2": 0.22, "shortest_distance_across_A": 2.59, "interface_dipole_eV": -0.28, "alignment": "straddling (type I), with the lower conduction edge in MoS₂ and the higher valence edge in MoS₂"}, "standard_errors": {}, "definitions": {"valence_offset_eV": "The film's valence edge less the substrate's.", "conduction_offset_eV": "The film's conduction edge less the substrate's.", "work_of_separation_J_per_m2": "The energy to part the interface into two relaxed slabs, with the film still strained.", "shortest_distance_across_A": "The shortest distance between an atom of the substrate and one of the film.", "interface_dipole_eV": "How far joining raises the film's levels against the substrate's, from where a common vacuum level puts them."}, "search": ["the learned potential PET-MAD, with D3's dispersion, relaxed 32 placings, and has a work of separation of 0.21 J/m² for this one", "Ag₂SiS₃ ends, before relaxing and in one cell of its face, in Ag, S₂ at 0.7 Å, SiS at 1.4 Å, Ag₂ at 2.5 Å (the cut goes through a plane of S₃, and leaves it partly filled, with S₂)", "MoS₂ ends, before relaxing and in one cell of its face, in S, Mo at 1.6 Å"], "other_endings": [], "bonding": "shortest distance across 2.59 Å (S–Ag, the film's atom first); contacts within 1.17 times their covalent radii and 0.7 Å of both atoms' shortest: S–Ag 1.3 per nm² at 2.59 Å", "structure": {"cell_A": [[6.612, 0.0, 0.0], [0.0, 11.539, 0.0], [0.0, 0.0, 57.6]], "symbols": "Ag S S S Si Ag Ag Ag Si S S S S S S Si Ag Ag Ag Ag Si S S S S S S Si Ag Ag Ag Ag Si S S S S S S Si Ag Ag Ag Ag Si S S S S S S Si Ag Ag Ag Ag Si S S S S S S Si Ag Ag Ag Si S S S Ag S Mo S S Mo S S Mo S S Mo S S Mo S S Mo S S Mo S S Mo S S Mo S S Mo S S Mo S S Mo S S Mo S S Mo S S Mo S S Mo S S Mo S S Mo S S Mo S S Mo S S Mo S S Mo S S Mo S S Mo S S Mo S S Mo S S Mo S S Mo S S Mo S S Mo S S Mo S S Mo S", "substrate_atoms": 72, "positions_from_the_learned_potential_A": [[2.66, 9.86, 6.72], [4.88, 8.89, 6.64], [4.2, 0.82, 6.6], [0.83, 11.3, 7.28], [5.29, 10.81, 7.39], [3.35, 1.84, 8.66], [3.8, 8.37, 8.96], [0.91, 3.63, 9.74], [0.85, 11.02, 9.42], [5.34, 10.75, 9.62], [5.0, 3.42, 9.8], [5.48, 6.8, 9.98], [1.85, 9.32, 10.17], [1.56, 1.22, 10.4], [2.25, 5.5, 10.62], [4.41, 5.21, 10.74], [3.84, 0.48, 11.16], [0.19, 8.0, 11.75], [6.21, 2.49, 11.95], [2.57, 9.78, 12.59], [2.28, 5.27, 12.81], [4.44, 4.98, 12.93], [4.98, 9.27, 13.14], [4.6, 1.23, 13.36], [1.29, 3.56, 13.5], [1.68, 7.07, 13.72], [1.13, 11.35, 13.93], [5.59, 11.06, 14.05], [5.88, 6.56, 14.27], [3.08, 2.45, 15.03], [3.53, 8.25, 15.12], [0.73, 4.15, 15.88], [1.03, 11.18, 16.1], [5.48, 10.89, 16.22], [4.94, 3.64, 16.44], [5.32, 7.14, 16.66], [2.01, 9.47, 16.79], [1.63, 1.44, 17.01], [2.18, 5.72, 17.22], [4.33, 5.43, 17.34], [4.04, 0.93, 17.56], [0.22, 8.36, 18.32], [6.39, 2.62, 18.41], [2.57, 10.05, 19.17], [2.28, 5.55, 19.39], [4.44, 5.26, 19.51], [4.98, 9.55, 19.73], [4.6, 1.51, 19.95], [1.29, 3.84, 20.08], [1.68, 7.34, 20.3], [1.13, 0.09, 20.51], [5.59, 11.34, 20.63], [5.88, 6.84, 20.85], [2.9, 2.59, 21.51], [3.49, 8.61, 21.71], [0.57, 4.62, 22.29], [1.11, 11.37, 22.71], [5.54, 11.12, 22.82], [4.87, 3.87, 22.99], [5.19, 7.3, 23.25], [2.12, 9.75, 23.47], [1.71, 1.62, 23.65], [2.08, 5.93, 23.77], [4.19, 5.6, 24.0], [4.23, 1.46, 23.72], [0.39, 8.23, 24.63], [0.03, 3.21, 24.73], [2.02, 5.82, 25.99], [4.16, 5.33, 26.13], [0.93, 4.25, 26.75], [1.57, 7.71, 26.77], [6.0, 6.57, 27.22], [0.5, 3.25, 51.0], [0.5, 5.17, 49.49], [0.5, 3.25, 47.97], [5.46, 2.29, 44.96], [5.46, 4.21, 43.44], [5.46, 2.29, 41.92], [5.46, 4.21, 38.87], [0.5, 3.24, 37.36], [5.46, 4.21, 35.84], [0.51, 3.24, 32.84], [0.52, 5.15, 31.31], [0.49, 3.22, 29.81], [5.46, 6.14, 51.0], [5.46, 8.06, 49.49], [5.46, 6.14, 47.97], [3.81, 5.17, 44.96], [3.81, 7.09, 43.44], [3.81, 5.17, 41.92], [3.81, 7.09, 38.87], [5.46, 6.13, 37.36], [3.81, 7.09, 35.84], [5.47, 6.12, 32.82], [5.46, 8.05, 31.32], [5.47, 6.13, 29.8], [3.81, 3.25, 51.0], [3.81, 5.17, 49.49], [3.81, 3.25, 47.97], [2.16, 2.29, 44.96], [2.16, 4.21, 43.44], [2.15, 2.29, 41.92], [2.16, 4.21, 38.87], [3.81, 3.24, 37.36], [2.15, 4.21, 35.84], [3.81, 3.24, 32.84], [3.81, 5.15, 31.31], [3.81, 3.23, 29.8], [2.16, 6.14, 51.0], [2.16, 8.06, 49.49], [2.16, 6.14, 47.97], [0.5, 5.17, 44.96], [0.5, 7.09, 43.44], [0.5, 5.17, 41.92], [0.5, 7.09, 38.87], [2.16, 6.13, 37.36], [0.5, 7.09, 35.84], [2.16, 6.12, 32.83], [2.16, 8.04, 31.31], [2.17, 6.11, 29.8], [0.5, 9.02, 51.0], [0.5, 10.94, 49.49], [0.5, 9.02, 47.97], [5.46, 8.06, 44.96], [5.46, 9.98, 43.44], [5.46, 8.06, 41.92], [5.46, 9.98, 38.87], [0.5, 9.01, 37.36], [5.46, 9.98, 35.84], [0.51, 9.01, 32.83], [0.5, 10.93, 31.32], [0.5, 9.02, 29.8], [5.46, 0.37, 51.0], [5.46, 2.29, 49.49], [5.46, 0.37, 47.97], [3.81, 10.94, 44.96], [3.81, 1.32, 43.44], [3.81, 10.94, 41.92], [3.81, 1.32, 38.87], [5.46, 0.36, 37.36], [3.81, 1.32, 35.84], [5.46, 0.35, 32.84], [5.46, 2.27, 31.32], [5.46, 0.35, 29.8], [3.81, 9.02, 51.0], [3.81, 10.94, 49.49], [3.81, 9.02, 47.97], [2.16, 8.06, 44.96], [2.16, 9.98, 43.44], [2.15, 8.06, 41.92], [2.16, 9.98, 38.87], [3.81, 9.01, 37.36], [2.15, 9.98, 35.84], [3.81, 9.01, 32.83], [3.81, 10.93, 31.31], [3.81, 9.01, 29.79], [2.16, 0.37, 51.0], [2.16, 2.29, 49.49], [2.16, 0.37, 47.97], [0.5, 10.94, 44.96], [0.5, 1.32, 43.44], [0.5, 10.94, 41.92], [0.5, 1.32, 38.87], [2.16, 0.36, 37.36], [0.5, 1.32, 35.84], [2.16, 0.35, 32.83], [2.16, 2.27, 31.32], [2.16, 0.35, 29.8]], "relaxed_positions_A": [[2.66, 9.86, 6.72], [4.88, 8.89, 6.64], [4.2, 0.82, 6.6], [0.83, 11.3, 7.28], [5.29, 10.81, 7.39], [3.35, 1.84, 8.66], [3.8, 8.37, 8.96], [0.91, 3.63, 9.74], [0.85, 11.02, 9.42], [5.34, 10.75, 9.62], [5.0, 3.42, 9.8], [5.48, 6.8, 9.98], [1.85, 9.32, 10.17], [1.56, 1.22, 10.4], [2.25, 5.5, 10.62], [4.41, 5.21, 10.74], [3.84, 0.48, 11.16], [0.19, 8.0, 11.75], [6.21, 2.49, 11.95], [2.57, 9.78, 12.59], [2.28, 5.27, 12.81], [4.44, 4.98, 12.93], [4.98, 9.27, 13.14], [4.6, 1.23, 13.36], [1.29, 3.56, 13.5], [1.68, 7.07, 13.72], [1.13, 11.35, 13.93], [5.59, 11.06, 14.05], [5.88, 6.56, 14.27], [3.08, 2.45, 15.03], [3.53, 8.25, 15.12], [0.73, 4.15, 15.88], [1.03, 11.18, 16.1], [5.48, 10.89, 16.22], [4.94, 3.64, 16.44], [5.32, 7.14, 16.66], [2.01, 9.47, 16.79], [1.63, 1.44, 17.01], [2.18, 5.72, 17.22], [4.33, 5.43, 17.34], [4.04, 0.93, 17.56], [0.22, 8.36, 18.32], [6.39, 2.62, 18.41], [2.57, 10.05, 19.17], [2.28, 5.55, 19.39], [4.44, 5.26, 19.51], [4.98, 9.55, 19.73], [4.6, 1.51, 19.95], [1.29, 3.84, 20.08], [1.68, 7.34, 20.3], [1.13, 0.09, 20.51], [5.59, 11.34, 20.63], [5.88, 6.84, 20.85], [2.91, 2.6, 21.51], [3.49, 8.6, 21.7], [0.59, 4.58, 22.31], [1.12, 11.39, 22.71], [5.55, 11.11, 22.82], [4.88, 3.87, 23.0], [5.19, 7.33, 23.26], [2.15, 9.78, 23.47], [1.72, 1.65, 23.65], [2.08, 5.93, 23.77], [4.2, 5.62, 24.0], [4.24, 1.46, 23.72], [0.43, 8.27, 24.58], [0.0, 3.21, 24.73], [2.02, 5.81, 25.98], [4.17, 5.35, 26.13], [0.94, 4.22, 26.75], [1.55, 7.7, 26.76], [6.02, 6.53, 27.31], [0.5, 3.25, 51.01], [0.5, 5.17, 49.5], [0.5, 3.25, 47.98], [5.46, 2.28, 44.96], [5.46, 4.2, 43.45], [5.46, 2.28, 41.93], [5.46, 4.21, 38.88], [0.5, 3.24, 37.37], [5.46, 4.21, 35.85], [0.5, 3.23, 32.84], [0.51, 5.15, 31.31], [0.49, 3.21, 29.82], [5.46, 6.14, 51.01], [5.46, 8.06, 49.5], [5.46, 6.13, 47.98], [3.81, 5.17, 44.96], [3.81, 7.09, 43.45], [3.81, 5.17, 41.93], [3.81, 7.09, 38.88], [5.46, 6.13, 37.37], [3.81, 7.09, 35.85], [5.47, 6.12, 32.82], [5.46, 8.05, 31.32], [5.47, 6.13, 29.8], [3.81, 3.25, 51.01], [3.81, 5.17, 49.5], [3.81, 3.25, 47.98], [2.16, 2.28, 44.96], [2.16, 4.2, 43.45], [2.15, 2.28, 41.93], [2.16, 4.21, 38.88], [3.81, 3.24, 37.37], [2.15, 4.21, 35.85], [3.8, 3.24, 32.84], [3.81, 5.15, 31.32], [3.81, 3.23, 29.8], [2.16, 6.14, 51.01], [2.16, 8.06, 49.5], [2.16, 6.13, 47.98], [0.5, 5.17, 44.96], [0.5, 7.09, 43.45], [0.5, 5.17, 41.93], [0.5, 7.09, 38.88], [2.16, 6.13, 37.37], [0.5, 7.09, 35.85], [2.16, 6.11, 32.83], [2.16, 8.04, 31.31], [2.16, 6.1, 29.8], [0.5, 9.02, 51.01], [0.5, 10.94, 49.5], [0.5, 9.02, 47.98], [5.46, 8.05, 44.96], [5.46, 9.97, 43.45], [5.46, 8.05, 41.93], [5.46, 9.98, 38.88], [0.5, 9.01, 37.37], [5.46, 9.98, 35.85], [0.51, 9.0, 32.83], [0.5, 10.93, 31.32], [0.5, 9.02, 29.81], [5.46, 0.37, 51.01], [5.46, 2.29, 49.5], [5.46, 0.37, 47.98], [3.81, 10.94, 44.96], [3.81, 1.32, 43.45], [3.81, 10.94, 41.93], [3.81, 1.32, 38.88], [5.46, 0.36, 37.37], [3.81, 1.32, 35.85], [5.46, 0.34, 32.83], [5.46, 2.27, 31.33], [5.46, 0.35, 29.81], [3.81, 9.02, 51.01], [3.81, 10.94, 49.5], [3.81, 9.02, 47.98], [2.16, 8.05, 44.96], [2.16, 9.97, 43.45], [2.15, 8.05, 41.93], [2.16, 9.98, 38.88], [3.81, 9.01, 37.37], [2.15, 9.98, 35.85], [3.8, 9.0, 32.82], [3.81, 10.92, 31.32], [3.81, 9.0, 29.79], [2.16, 0.37, 51.01], [2.16, 2.29, 49.5], [2.16, 0.37, 47.98], [0.5, 10.94, 44.96], [0.5, 1.32, 43.45], [0.5, 10.94, 41.93], [0.5, 1.32, 38.88], [2.16, 0.36, 37.37], [0.5, 1.32, 35.85], [2.16, 0.35, 32.83], [2.15, 2.27, 31.32], [2.15, 0.35, 29.8]], "largest_force_eV_per_A": 0.045}, "notes_on_the_results": {"warnings": ["Ag₂SiS₃'s bare levels, and so the dipole, are those of its partly filled plane, and may be far from a real surface's. So may the line-up, where the crystals hardly bond."]}, "run_times": ["structure search with the learned potential PET-MAD and D3 (168 atoms): 325 s on 16 vCPUs (AMD EPYC).", "r²SCAN+rVV10 potentials and edges of a bulk crystal in our DFT code, 2 runs (3 to 24 atoms): 9 to 13 s each on 16 vCPUs (AMD EPYC).", "HSE06 band edges of a bulk crystal in our DFT code (24 atoms): 30 s on 60 vCPUs (AMD EPYC).", "HSE06 band edges of a bulk crystal in our DFT code (3 atoms): 17 s on 16 vCPUs (AMD EPYC).", "r²SCAN+rVV10 relaxation of a slab in our DFT code, 3 runs (72 to 168 atoms): 56 to 425 s each on 16 vCPUs (AMD EPYC, Intel Xeon).", "r²SCAN+rVV10 single point of a slab in our DFT code, 3 runs (72 to 168 atoms): 26 to 227 s each on 16 vCPUs (AMD EPYC, Intel Xeon)."]}